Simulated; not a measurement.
{"formula": "Sc3TaO7", "space_group": "C222_1", "property": "lattice thermal conductivity", "of": {"temperature_K": 300}, "method": {"name": "harmonic phonons by finite displacements in r²SCAN", "program": "Our DFT code for the forces and phonopy 4.13 for the interpolation, with our own scripts for the force constants and sums", "known_error": "In our tests of r²SCAN, 11 of 136 crystals with a measured structure had an imaginary mode, and in 7 crystals whose lowest mode was at 20i to 73i cm⁻¹, VASP's lay within 9 cm⁻¹ of it."}, "notes": ["Wavevectors q are in the reciprocal axes of the conventional cell. After ≡ comes the shortest equivalent one.", "The values leave out spin–orbit coupling.", "The remaining notes are on the crystal's structure and ground state.", "In a wide-gap oxide of Ti, V, Nb, Ta, Mo or W, the gap in r²SCAN is typically 0 to 15% below the measured edge of absorption, by our tests."], "caution": "Some of these results are doubtful; see the notes after them.", "values": {"conductivity_W_per_m_K": null}, "structure": {"cell": {"a": 7.227, "b": 10.016, "c": 7.079}, "sites": [["Sc", "4a", 0.0466, 0, 0], ["Sc", "8c", 0.2302, 0.2649, 0.2396], ["Ta", "4a", 0.5034, 0, 0], ["O", "4b", 0, 0.1453, 0.25], ["O", "4b", 0, 0.417, 0.25], ["O", "4b", 0, 0.8743, 0.25], ["O", "8c", 0.1805, 0.367, 0.943], ["O", "8c", 0.2148, 0.3749, 0.5269]], "relaxed_in": "r²SCAN", "starting_structure": "a guess, made by putting other elements into another crystal's structure, and relaxing or resizing it with learned potentials"}, "ground_state": {"method": "r²SCAN", "program": "our DFT code", "energy_above_hull_meV_per_atom": 95, "magnetic_order": "none"}, "notes_on_the_results": {"notes": ["No conductivity was calculated, since the Boltzmann equation needs every phonon to be real.", "There are imaginary modes at 3 of the 6 wavevectors that were calculated. The lowest calculated mode is 77i cm⁻¹ at the zone-boundary point q = (1, 0, 0) ≡ (0, 1, 0). It has 72% of its kinetic energy on Sc and 27% on O. Sc moves furthest. So the crystal would distort at 0 K, unless zero-point motion prevents it. Heat can make such a structure stable, which harmonic phonons can't show.", "The remaining notes are on the crystal's structure and ground state.", "Learned potentials relaxed some other structures of this formula and put them higher, and DFT didn't calculate them, so one may still be lower."]}, "run_times": {"this_property": ["Our DFT code, r²SCAN single point (22 atoms, 4×4×4 k-mesh): 13 s on 4 vCPUs (AMD EPYC).", "Our DFT code, r²SCAN single point, 157 runs: from 10 s (22 atoms, 4×4×4 k-mesh) to 66 s (44 atoms, 32 k-points) on 16 vCPUs (AMD EPYC), summing to 78 min.", "Our DFT code, r²SCAN DFPT permittivity and Born charges with their ground state (22 atoms, 48 k-points, further k-points of its own for the field's response): 25 s on 16 vCPUs (AMD EPYC).", "phonopy, phonon spectrum and thermal properties from given force constants (22 atoms): 5 s on 4 vCPUs (AMD EPYC).", "phonopy, phonon density of states from given force constants (22 atoms): 3 s on 4 vCPUs (AMD EPYC).", "Together these used 21 vCPU-hours."]}}